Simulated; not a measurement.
{"series": "The size of Ni on a site of Ge in crystals with a gap, at the charge -2", "what_changes": "the host", "about": "These values are gathered from the members' own records, and the series may have further members that aren't given here. A pair of members is compared in the methods that have both. The methods disagree on it if two put it in opposite orders, each by more than any stated margin, and it's otherwise too close to tell if one is within that margin. Signs are counted likewise. A percentage is null where the mean size is within the margin. Agreement between methods doesn't show that they're right.", "quantities": [{"quantity": "the relaxation volume with the Fermi level tied to the valence band's edge, in Å³", "methods_and_checks": ["Plane-wave PAW DFT, from supercells' stresses, with each method on its own lattice. Against measurements, and as a share of their mean size, HSE06 missed the volumes of 12 dopants in Si, Ge, GaAs and diamond by 20% on average, the pressure shifts of 16 levels in Si, Ge, GaAs and InP by 19%, and the traceless dipoles of 6 defects in Si and diamond by 26%, with every clear sign right. Most of those levels' shifts are largely the band's own. No other host was checked, and so no oxide or nitride."], "members": [{"member": "germanium", "note": "This volume may depend on the supercell."}, {"member": "rutile GeO2", "HSE06": 6.6, "DD-r²SCAN": 6.5, "r²SCAN": 6.4}]}]}